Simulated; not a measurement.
{"subject": "Diffusion of Nb along the Σ5 (310)[001] symmetric tilt boundary of Rh (fcc)", "series": ["Solutes and the host's own atoms diffusing along the Σ5 (310)[001] symmetric tilt boundary of Rh (fcc), in which the moving element changes", "Diffusion of Nb along grain boundaries of Rh (fcc), in which the boundary changes", "Diffusion of Nb along the Σ5 (310)[001] symmetric tilt boundary of metals, in which the host changes"], "method": "Plane-wave PAW r²SCAN, at a cutoff of 450 eV, with no spin–orbit coupling, zero-point energy, tunnelling or entropy. The periodic cell has 152 sites and one defect, 9.7 Å from its images. Its size is fixed, as are the atoms at its second boundary, 11.8 Å away. The perfect crystal's cell has 108 sites, and meshes that are about as dense. A learned potential proposed the defect's forms and the hops between them, some of several atoms at once, within about 4.5 Å of the boundary. An optimiser of ours then relaxed on r²SCAN's forces the forms that might be lowest, and the forms and saddles of the lowest routes, aiming at 0.03 eV/Å, on 4 k-points and with a Gaussian smearing of 0.25 eV. Those runs had no spin. It passed by those of the host's hops that the potential, corrected by the case's DFT results, put about 0.3 eV or more under their route's top. For some lesser hop it found only a path that stays under the route's top, and no saddle. Hops in which atoms pass from site to site in a ring round the cell were left out. Each relaxed hop was traced from end to end, in steps that move no atom by more than about 1 Å, so a short one may have no points but its ends and its top. No frequencies were calculated. Each energy is a single point on 28 k-points, with a search for lower electronic states, extrapolated from a smearing of 0.15 eV. There the program solves a few k-points and interpolates to the rest, and the search's trials take a coarser mesh. The other methods are such single points on r²SCAN's deciding structures, on 28 k-points, scaled to their own volume of Rh: PBEsol (360 eV, lengths × 0.9943) and RPBE (360 eV, lengths × 1.0142). Lengths, charges and moments are r²SCAN's. A route is a chain of hops that carries Nb on without end, at least partly along the named direction, and its migration barrier is its highest point over that defect's lowest form. A guest and its vacancy or extra atom travel together, within about half the cell's width, so routes on which they part are left out. Each activation energy counts from the lowest state in its own cell, so where the boundary binds the mover it can have a higher one than the crystal and still carry more. An activation energy adds the cost of forming that defect from the lowest state of Nb in the same cell, with the host's atoms taken from or given to the perfect crystal.", "known_errors": "In random cases without a gap, a second search, twice as hard and on another potential, changed the easiest direction's value by 0.03 eV on average (2% of the mean value), and by over 0.1 eV in 4 of 32, and the other direction's by 0.02 eV on average (1% of the mean value), and by over 0.1 eV in 3 of 32. In tests, mostly of metals' grain boundaries, a new search in a cell of about twice the area changed the easiest direction's value by 0.15 eV on average (8% of the mean value), and by over 0.1 eV in 7 of 12, and the other direction's by 0.13 eV on average (6% of the mean value), and by over 0.1 eV in 3 of 11. One ordered boundary or interface at 0 K isn't a real one, which is more disordered and has many routes.", "lab_check": "This sort missed its lab check, of activation energies in metals. Differences between guests in one metal were off by 0.41 eV, or 148% of their measured size. Differences between metals' self-diffusion were off by 0.50 eV, or 54% of their measured size. Most guests' measurements are of the triple product, which includes segregation, and were compared with the route's top over the guest in the perfect crystal. The median of three of our higher-energy boundaries stood for a polycrystal. Each was taken in its easiest direction, though a real polycrystal needs the harder ones too.", "clean_boundary": {"method": "r²SCAN", "crystal": "fcc", "sigma": 5, "disorientation_deg": 36.87, "energy_J_m2": 1.458, "excess_volume_A": 0.35, "work_of_separation_J_m2": 4.14, "roomiest_hole_radius_A": 2.08, "roomiest_hole_radius_in_the_bulk_A": 1.9, "repeat_in_coincidence_cells": 1, "found_by": "A search of 3,467 trials on interatomic potentials, ranked by the learned PET-MAD, varied the grains' slide, the boundary's number of atoms and its repeat, at the crystal's composition. r²SCAN relaxed the lowest candidates, and this is the lowest of those that ended soundly, or the simplest that ties with it."}, "doubts": ["Some of these results are doubtful; see the notes after them."], "in_the_perfect_crystal": [{"defect": "Nb on a site", "searched": {"PET-MAD": {"starts": 5, "forms": 1}, "r²SCAN": {"forms": 1}}, "forms": [{"form": "A", "Nb": {"neighbours_A": {"Rh": [2.69, 2.69, 2.69, 2.69, 2.69, 2.69, 2.69, 2.69, 2.69, 2.69, 2.69, 2.69]}, "next_atom_beyond_those_A": 3.8, "Voronoi_volume_A3": 13.8, "from_the_nearest_Rh_site_A": 0.0, "Bader_charge_e": 1.52}, "over_the_lowest_form_eV": {"r²SCAN": 0.0}}], "lowest_form_over_the_lowest_state_of_Nb_here_eV": {"r²SCAN": 0.0, "PBEsol": 0.0, "RPBE": 0.0}}, {"defect": "Nb in place of Rh, with one Rh vacancy", "searched": {"PET-MAD": {"starts": 20, "forms": 7, "paths": 22}, "r²SCAN": {"forms": 5, "paths": 2, "further_tops_looked_at": 4}}, "forms": [{"form": "A", "Nb": {"neighbours_A": {"Rh": [2.67, 2.67, 2.67, 2.67, 2.69, 2.69, 2.7, 2.71, 2.71, 2.71, 2.71, 2.75]}, "next_atom_beyond_those_A": 3.76, "Voronoi_volume_A3": 13.8, "from_the_nearest_Rh_site_A": 0.05, "Bader_charge_e": 1.52}, "emptiest_Rh_site_before_it_was_emptied": {"neighbours_A": {"Rh": [2.69, 2.69, 2.69, 2.69, 2.69, 2.69, 2.69, 2.69, 2.69, 2.69, 2.69, 2.69]}, "next_atom_beyond_those_A": 3.8, "Voronoi_volume_A3": 13.7}, "nearest_atom_to_that_site_now_A": 2.62, "Nb_to_that_A": 5.32, "over_the_lowest_form_eV": {"r²SCAN": 0.0}}, {"form": "B", "Nb": {"neighbours_A": {"Rh": [2.69, 2.69, 2.69, 2.69, 2.69, 2.69, 2.69, 2.69, 2.69, 2.69, 2.69, 2.69]}, "next_atom_beyond_those_A": 3.79, "Voronoi_volume_A3": 13.8, "from_the_nearest_Rh_site_A": 0.0, "Bader_charge_e": 1.52}, "emptiest_Rh_site_before_it_was_emptied": {"neighbours_A": {"Rh": [2.69, 2.69, 2.69, 2.69, 2.69, 2.69, 2.69, 2.69, 2.69, 2.69, 2.69, 2.69]}, "next_atom_beyond_those_A": 3.8, "Voronoi_volume_A3": 13.7}, "nearest_atom_to_that_site_now_A": 2.62, "Nb_to_that_A": 7.11, "over_the_lowest_form_eV": {"r²SCAN": 0.07}}, {"form": "C", "Nb": {"neighbours_A": {"Rh": [2.63, 2.63, 2.63, 2.63, 2.69, 2.69, 2.74, 2.74, 2.74, 2.74, 2.76]}, "next_atom_beyond_those_A": 3.69, "Voronoi_volume_A3": 14.9, "from_the_nearest_Rh_site_A": 0.1, "Bader_charge_e": 1.51}, "emptiest_Rh_site_before_it_was_emptied": {"neighbours_A": {"Rh": [2.69, 2.69, 2.69, 2.69, 2.69, 2.69, 2.69, 2.69, 2.69, 2.69, 2.69, 2.69]}, "next_atom_beyond_those_A": 3.8, "Voronoi_volume_A3": 13.7}, "nearest_atom_to_that_site_now_A": 2.59, "Nb_to_that_A": 2.59, "over_the_lowest_form_eV": {"r²SCAN": 0.13}}, {"form": "D", "Nb": {"neighbours_A": {"Rh": [2.68, 2.68, 2.68, 2.68, 2.69, 2.69, 2.69, 2.69, 2.69, 2.69, 2.71, 2.71]}, "next_atom_beyond_those_A": 3.79, "Voronoi_volume_A3": 13.8, "from_the_nearest_Rh_site_A": 0.0, "Bader_charge_e": 1.51}, "emptiest_Rh_site_before_it_was_emptied": {"neighbours_A": {"Rh": [2.69, 2.69, 2.69, 2.69, 2.69, 2.69, 2.69, 2.69, 2.69, 2.69, 2.69, 2.69]}, "next_atom_beyond_those_A": 3.8, "Voronoi_volume_A3": 13.7}, "nearest_atom_to_that_site_now_A": 2.64, "Nb_to_that_A": 4.65, "over_the_lowest_form_eV": {"r²SCAN": 0.18}}], "lowest_form_over_the_lowest_state_of_Nb_here_eV": {"r²SCAN": 1.7, "PBEsol": 1.94, "RPBE": 1.59}, "main_hops": [{"hop": 1, "between_forms": ["C", "C"], "atoms_that_move_A": [["Nb", 2.48]], "Nb_at_the_top": {"neighbours_A": {"Rh": [2.44, 2.45, 2.45, 2.45]}, "next_atom_beyond_those_A": 2.93, "Voronoi_volume_A3": 17.2, "Bader_charge_e": 1.52}, "top_over_its_two_ends_eV": {"r²SCAN": [1.54, 1.54]}, "top_over_the_lowest_form_eV": {"r²SCAN": 1.66}}, {"hop": 2, "between_forms": ["C", "D"], "atoms_that_move_A": [["Rh", 2.61]], "Rh_at_the_top": {"neighbours_A": {"Rh": [2.46, 2.46, 2.47, 2.47, 2.88, 2.89, 2.91, 2.93]}, "next_atom_beyond_those_A": 3.46, "Voronoi_volume_A3": 17.2, "Bader_charge_e": 0.05}, "top_over_its_two_ends_eV": {"r²SCAN": [1.85, 1.8]}, "top_over_the_lowest_form_eV": {"r²SCAN": 1.98}}], "lowest_route_in_any_direction": {"hops_in_a_repeat": 7, "repeat_A": 2.69, "highest_hop": 2, "migration_barrier_eV": {"r²SCAN": 1.98, "PBEsol": 2.09, "RPBE": 1.83}}}, {"defect": "Nb as an interstitial, or on a site beside an interstitial Rh atom", "not_calculated": "The learned potential put this defect's forms, and any routes that it found, over 1 eV above another's."}], "at_the_boundary": [{"defect": "Nb on a site", "searched": {"PET-MAD": {"starts": 23, "forms": 7}, "r²SCAN": {"forms": 2}}, "forms": [{"form": "A", "Nb": {"height_A": 3.4, "neighbours_A": {"Rh": [2.62, 2.62, 2.67, 2.67, 2.68, 2.71, 2.71, 2.71, 2.72, 2.73, 2.73, 2.76]}, "next_atom_beyond_those_A": 3.77, "Voronoi_volume_A3": 13.8, "from_the_nearest_Rh_site_A": 0.09, "Bader_charge_e": 1.53}, "over_the_lowest_form_eV": {"r²SCAN": 0.0}}], "lowest_form_over_the_lowest_state_of_Nb_here_eV": {"r²SCAN": 0.0, "PBEsol": 0.0, "RPBE": 0.0}}, {"defect": "Nb in place of Rh, with one Rh vacancy", "searched": {"PET-MAD": {"starts": 167, "forms": 144, "paths": 417}, "r²SCAN": {"forms": 32, "paths": 19, "further_tops_looked_at": 23}}, "forms": [{"form": "A", "Nb": {"height_A": 2.05, "neighbours_A": {"Rh": [2.56, 2.59, 2.64, 2.64, 2.68, 2.69, 2.75, 2.8, 2.8, 2.83, 2.89, 3.09]}, "next_atom_beyond_those_A": 3.7, "Voronoi_volume_A3": 14.6, "from_the_nearest_Rh_site_A": 0.24, "Bader_charge_e": 1.51}, "emptiest_Rh_site_before_it_was_emptied": {"height_A": 1.77, "neighbours_A": {"Rh": [2.45, 2.6, 2.63, 2.63, 2.64, 2.64, 2.67, 2.67, 2.72, 2.72]}, "next_atom_beyond_those_A": 3.56, "Voronoi_volume_A3": 14.3}, "nearest_atom_to_that_site_now_A": 2.12, "Nb_to_that_A": 4.38, "over_the_lowest_form_eV": {"r²SCAN": 0.0}}, {"form": "B", "Nb": {"height_A": 2.11, "neighbours_A": {"Rh": [2.5, 2.6, 2.63, 2.67, 2.72, 2.74, 2.74, 2.75, 2.81, 2.82, 3.08]}, "next_atom_beyond_those_A": 3.66, "Voronoi_volume_A3": 15.5, "from_the_nearest_Rh_site_A": 0.19, "Bader_charge_e": 1.51}, "emptiest_Rh_site_before_it_was_emptied": {"height_A": 1.77, "neighbours_A": {"Rh": [2.45, 2.6, 2.63, 2.63, 2.64, 2.64, 2.67, 2.67, 2.72, 2.72]}, "next_atom_beyond_those_A": 3.56, "Voronoi_volume_A3": 14.3}, "nearest_atom_to_that_site_now_A": 2.18, "Nb_to_that_A": 2.56, "over_the_lowest_form_eV": {"r²SCAN": 0.08}}, {"form": "C", "Nb": {"height_A": 2.01, "neighbours_A": {"Rh": [2.56, 2.57, 2.63, 2.65, 2.72, 2.77, 2.8, 2.81, 2.86, 2.91, 3.0]}, "next_atom_beyond_those_A": 3.67, "Voronoi_volume_A3": 15.8, "from_the_nearest_Rh_site_A": 0.28, "Bader_charge_e": 1.5}, "emptiest_Rh_site_before_it_was_emptied": {"height_A": 0.58, "neighbours_A": {"Rh": [2.45, 2.59, 2.59, 2.6, 2.61, 2.7, 2.7, 2.72, 2.72]}, "next_atom_beyond_those_A": 3.22, "Voronoi_volume_A3": 14.4}, "nearest_atom_to_that_site_now_A": 2.21, "Nb_to_that_A": 2.34, "over_the_lowest_form_eV": {"r²SCAN": 0.31}}, {"form": "D", "Nb": {"height_A": 1.67, "neighbours_A": {"Rh": [2.41, 2.62, 2.63, 2.66, 2.66, 2.68, 2.69, 2.75, 2.75, 2.75]}, "next_atom_beyond_those_A": 3.42, "Voronoi_volume_A3": 14.6, "from_the_nearest_Rh_site_A": 0.11, "Bader_charge_e": 1.5}, "emptiest_Rh_site_before_it_was_emptied": {"height_A": 0.58, "neighbours_A": {"Rh": [2.45, 2.59, 2.59, 2.6, 2.61, 2.7, 2.7, 2.72, 2.72]}, "next_atom_beyond_those_A": 3.22, "Voronoi_volume_A3": 14.4}, "nearest_atom_to_that_site_now_A": 2.27, "Nb_to_that_A": 4.61, "over_the_lowest_form_eV": {"r²SCAN": 0.35}}, {"form": "E", "Nb": {"height_A": 1.67, "neighbours_A": {"Rh": [2.43, 2.62, 2.65, 2.66, 2.67, 2.67, 2.7, 2.72, 2.74, 2.75]}, "next_atom_beyond_those_A": 3.42, "Voronoi_volume_A3": 14.6, "from_the_nearest_Rh_site_A": 0.11, "Bader_charge_e": 1.49}, "emptiest_Rh_site_before_it_was_emptied": {"height_A": 0.99, "neighbours_A": {"Rh": [2.7, 2.7, 2.72, 2.72, 2.72, 2.72, 2.73, 2.73, 2.73, 2.77]}, "next_atom_beyond_those_A": 3.31, "Voronoi_volume_A3": 16.0}, "nearest_atom_to_that_site_now_A": 2.61, "Nb_to_that_A": 4.63, "over_the_lowest_form_eV": {"r²SCAN": 0.59}}, {"form": "F", "Nb": {"height_A": 1.71, "neighbours_A": {"Rh": [2.45, 2.54, 2.6, 2.63, 2.67, 2.68, 2.72, 2.73, 2.8]}, "next_atom_beyond_those_A": 3.44, "Voronoi_volume_A3": 15.8, "from_the_nearest_Rh_site_A": 0.12, "Bader_charge_e": 1.48}, "emptiest_Rh_site_before_it_was_emptied": {"height_A": 2.27, "neighbours_A": {"Rh": [2.59, 2.59, 2.67, 2.67, 2.68, 2.68, 2.69, 2.7, 2.71, 2.71, 2.73]}, "next_atom_beyond_those_A": 3.31, "Voronoi_volume_A3": 14.2}, "nearest_atom_to_that_site_now_A": 2.39, "Nb_to_that_A": 2.58, "over_the_lowest_form_eV": {"r²SCAN": 0.59}}, {"form": "G", "Nb": {"height_A": 0.73, "neighbours_A": {"Rh": [2.52, 2.54, 2.56, 2.57, 2.58, 2.71, 2.92, 2.95]}, "next_atom_beyond_those_A": 3.19, "Voronoi_volume_A3": 16.5, "from_the_nearest_Rh_site_A": 0.44, "Bader_charge_e": 1.46}, "emptiest_Rh_site_before_it_was_emptied": {"height_A": 2.27, "neighbours_A": {"Rh": [2.59, 2.59, 2.67, 2.67, 2.68, 2.68, 2.69, 2.7, 2.71, 2.71, 2.73]}, "next_atom_beyond_those_A": 3.31, "Voronoi_volume_A3": 14.2}, "nearest_atom_to_that_site_now_A": 2.19, "Nb_to_that_A": 2.19, "over_the_lowest_form_eV": {"r²SCAN": 0.66}}, {"form": "H", "Nb": {"height_A": 0.53, "neighbours_A": {"Rh": [2.42, 2.6, 2.6, 2.63, 2.67, 2.67, 2.68, 2.73, 2.74]}, "next_atom_beyond_those_A": 3.09, "Voronoi_volume_A3": 14.5, "from_the_nearest_Rh_site_A": 0.11, "Bader_charge_e": 1.44}, "emptiest_Rh_site_before_it_was_emptied": {"height_A": 2.27, "neighbours_A": {"Rh": [2.59, 2.59, 2.67, 2.67, 2.68, 2.68, 2.69, 2.7, 2.71, 2.71, 2.73]}, "next_atom_beyond_those_A": 3.31, "Voronoi_volume_A3": 14.2}, "nearest_atom_to_that_site_now_A": 2.42, "Nb_to_that_A": 4.14, "over_the_lowest_form_eV": {"r²SCAN": 0.82}}, {"form": "I", "Nb": {"height_A": 0.52, "neighbours_A": {"Rh": [2.43, 2.58, 2.6, 2.62, 2.67, 2.68, 2.71, 2.74, 2.74, 3.0]}, "next_atom_beyond_those_A": 3.33, "Voronoi_volume_A3": 14.5, "from_the_nearest_Rh_site_A": 0.17, "Bader_charge_e": 1.46}, "emptiest_Rh_site_before_it_was_emptied": {"height_A": 1.77, "neighbours_A": {"Rh": [2.45, 2.6, 2.63, 2.63, 2.64, 2.64, 2.67, 2.67, 2.72, 2.72]}, "next_atom_beyond_those_A": 3.56, "Voronoi_volume_A3": 14.3}, "nearest_atom_to_that_site_now_A": 1.55, "Nb_to_that_A": 4.43, "host_atoms_well_off_their_sites": 1, "over_the_lowest_form_eV": {"r²SCAN": 1.12}}], "lowest_form_over_the_lowest_state_of_Nb_here_eV": {"r²SCAN": 1.32, "PBEsol": 1.41, "RPBE": 1.21}, "main_hops": [{"hop": 1, "between_forms": ["F", "B"], "atoms_that_move_A": [["Nb", 2.47]], "Nb_at_the_top": {"height_A": 1.59, "neighbours_A": {"Rh": [2.44, 2.5, 2.52, 2.65, 2.67, 2.86, 2.92, 3.0]}, "next_atom_beyond_those_A": 3.16, "Voronoi_volume_A3": 17.0, "Bader_charge_e": 1.48}, "top_over_its_two_ends_eV": {"r²SCAN": [0.21, 0.72]}, "top_over_the_lowest_form_eV": {"r²SCAN": 0.8}}, {"hop": 2, "between_forms": ["C", "G"], "atoms_that_move_A": [["Nb", 1.94]], "Nb_at_the_top": {"height_A": 1.12, "neighbours_A": {"Rh": [2.48, 2.51, 2.54, 2.58, 2.63, 2.81]}, "next_atom_beyond_those_A": 3.14, "Voronoi_volume_A3": 17.3, "Bader_charge_e": 1.5}, "top_over_its_two_ends_eV": {"r²SCAN": [0.54, 0.19]}, "top_over_the_lowest_form_eV": {"r²SCAN": 0.85}}, {"hop": 3, "between_forms": ["one that isn't listed", "one that isn't listed"], "atoms_that_move_A": [["Rh", 2.55]], "Rh_at_the_top": {"height_A": 0.56, "neighbours_A": {"Rh": [2.44, 2.51, 2.52, 2.67, 2.71, 2.81]}, "next_atom_beyond_those_A": 3.1, "Voronoi_volume_A3": 18.0, "Bader_charge_e": -0.01}, "top_over_the_lowest_form_eV": {"r²SCAN": 1.1}}, {"hop": 4, "between_forms": ["E", "one that isn't listed"], "atoms_that_move_A": [["Rh", 2.59]], "Rh_at_the_top": {"height_A": 0.57, "neighbours_A": {"Rh": [2.44, 2.5, 2.52, 2.67, 2.69, 2.86, 3.06], "Nb": [3.01]}, "next_atom_beyond_those_A": 3.15, "Voronoi_volume_A3": 17.7, "Bader_charge_e": -0.07}, "top_over_the_lowest_form_eV": {"r²SCAN": 1.11}}, {"hop": 5, "between_forms": ["E", "D"], "atoms_that_move_A": [["Rh", 2.61]], "Rh_at_the_top": {"height_A": 0.56, "neighbours_A": {"Rh": [2.44, 2.49, 2.54, 2.66, 2.68, 2.85, 3.03]}, "next_atom_beyond_those_A": 3.15, "Voronoi_volume_A3": 17.9, "Bader_charge_e": 0.01}, "top_over_its_two_ends_eV": {"r²SCAN": [0.55, 0.79]}, "top_over_the_lowest_form_eV": {"r²SCAN": 1.14}}, {"hop": 6, "between_forms": ["one that isn't listed", "D"], "atoms_that_move_A": [["Rh", 2.6]], "Rh_at_the_top": {"height_A": 0.19, "neighbours_A": {"Rh": [2.4, 2.5, 2.56, 2.7, 2.75, 2.83]}, "next_atom_beyond_those_A": 3.08, "Voronoi_volume_A3": 18.3, "Bader_charge_e": 0.03}, "top_over_the_lowest_form_eV": {"r²SCAN": 1.16}}, {"hop": 7, "between_forms": ["one that isn't listed", "one that isn't listed"], "atoms_that_move_A": [["Rh", 2.29]], "Rh_at_the_top": {"height_A": 1.1, "neighbours_A": {"Rh": [2.44, 2.45, 2.45]}, "next_atom_beyond_those_A": 2.81, "Voronoi_volume_A3": 17.6, "Bader_charge_e": 0.02}, "top_over_the_lowest_form_eV": {"r²SCAN": 1.23}}, {"hop": 8, "between_forms": ["one that isn't listed", "one that isn't listed"], "atoms_that_move_A": [["Rh", 2.52]], "Rh_at_the_top": {"height_A": 0.58, "neighbours_A": {"Nb": [2.38], "Rh": [2.53, 2.54, 2.7, 2.75, 2.78]}, "next_atom_beyond_those_A": 3.12, "Voronoi_volume_A3": 17.9, "Bader_charge_e": -0.19}, "top_over_the_lowest_form_eV": {"r²SCAN": 1.25}}, {"hop": 9, "between_forms": ["H", "I"], "atoms_that_move_A": [["Rh", 1.58]], "Rh_at_the_top": {"height_A": 1.61, "neighbours_A": {"Rh": [2.45, 2.49, 2.51, 2.65, 2.65, 2.87, 2.94, 2.96]}, "next_atom_beyond_those_A": 3.13, "Voronoi_volume_A3": 16.9, "Bader_charge_e": 0.03}, "top_over_its_two_ends_eV": {"r²SCAN": [0.46, 0.15]}, "top_over_the_lowest_form_eV": {"r²SCAN": 1.28}}], "lowest_route_along_[001]": {"hops_in_a_repeat": 12, "repeat_A": {"[001]": 3.8, "[1-30]": 0.0}, "highest_hop": 5, "migration_barrier_eV": {"r²SCAN": 1.14, "PBEsol": 1.23, "RPBE": 1.02}}, "lowest_route_along_[1-30]": {"hops_in_a_repeat": 28, "repeat_A": {"[001]": 0.0, "[1-30]": 6.01}, "highest_hop": 9, "migration_barrier_eV": {"r²SCAN": 1.28, "PBEsol": 1.35, "RPBE": 1.18}}}, {"defect": "Nb as an interstitial, or on a site beside an interstitial Rh atom", "searched": {"PET-MAD": {"starts": 139, "forms": 49, "paths": 1207}, "r²SCAN": {"forms": 11, "paths": 8, "further_tops_looked_at": 10}}, "forms": [{"form": "A", "Nb": {"height_A": 2.6, "neighbours_A": {"Rh": [2.71, 2.71, 2.72, 2.74, 2.74, 2.81, 2.81, 2.86, 2.88, 2.89, 2.94, 3.19, 3.2]}, "next_atom_beyond_those_A": 3.74, "Voronoi_volume_A3": 16.2, "from_the_nearest_Rh_site_A": 0.3, "Bader_charge_e": 1.53}, "Rh_atom_farthest_off_a_site": {"height_A": 1.19, "neighbours_A": {"Rh": [2.45, 2.5, 2.5, 2.55, 2.59, 2.68, 2.73, 2.75, 3.09], "Nb": [2.81]}, "next_atom_beyond_those_A": 3.37, "Voronoi_volume_A3": 14.4, "from_the_nearest_Rh_site_A": 1.48}, "Nb_to_that_A": 2.81, "host_atoms_well_off_their_sites": 4, "over_the_lowest_form_eV": {"r²SCAN": 0.0}}, {"form": "B", "Nb": {"height_A": 0.77, "neighbours_A": {"Rh": [2.68, 2.68, 2.73, 2.73, 2.74, 2.85, 2.85, 2.88, 2.88, 3.02, 3.14, 3.18]}, "next_atom_beyond_those_A": 3.35, "Voronoi_volume_A3": 16.6, "from_the_nearest_Rh_site_A": 0.29, "Bader_charge_e": 1.52}, "Rh_atom_farthest_off_a_site": {"height_A": 0.68, "neighbours_A": {"Rh": [2.4, 2.44, 2.44, 2.5, 2.52, 2.56, 2.56]}, "next_atom_beyond_those_A": 2.87, "Voronoi_volume_A3": 13.1, "from_the_nearest_Rh_site_A": 1.85}, "Nb_to_that_A": 4.0, "host_atoms_well_off_their_sites": 2, "over_the_lowest_form_eV": {"r²SCAN": 0.3}}, {"form": "C", "Nb": {"height_A": 0.46, "neighbours_A": {"Rh": [2.51, 2.55, 2.55, 2.64, 2.75, 2.93, 2.94, 2.96, 2.96, 2.96, 3.02, 3.02]}, "next_atom_beyond_those_A": 3.42, "Voronoi_volume_A3": 15.6, "from_the_nearest_Rh_site_A": 0.82, "Bader_charge_e": 1.51}, "Rh_atom_farthest_off_a_site": {"height_A": 0.6, "neighbours_A": {"Rh": [2.38, 2.47, 2.47, 2.51, 2.56, 2.56, 2.84, 2.84, 2.92, 3.05], "Nb": [2.51]}, "next_atom_beyond_those_A": 3.89, "Voronoi_volume_A3": 13.0, "from_the_nearest_Rh_site_A": 1.92}, "Nb_to_that_A": 2.51, "host_atoms_well_off_their_sites": 1, "over_the_lowest_form_eV": {"r²SCAN": 0.3}}, {"form": "D", "Nb": {"height_A": 1.26, "neighbours_A": {"Rh": [2.47, 2.5, 2.5, 2.52, 2.64, 2.7, 2.76, 2.79, 2.83]}, "next_atom_beyond_those_A": 3.11, "Voronoi_volume_A3": 14.6, "from_the_nearest_Rh_site_A": 1.45, "Bader_charge_e": 1.46}, "Rh_atom_farthest_off_a_site": {"height_A": 1.18, "neighbours_A": {"Rh": [2.46, 2.5, 2.52, 2.52, 2.62, 2.74, 2.75, 2.86, 3.07], "Nb": [2.7]}, "next_atom_beyond_those_A": 3.37, "Voronoi_volume_A3": 14.5, "from_the_nearest_Rh_site_A": 1.51}, "Nb_to_that_A": 2.7, "host_atoms_well_off_their_sites": 3, "over_the_lowest_form_eV": {"r²SCAN": 0.39}}, {"form": "E", "Nb": {"height_A": 0.22, "neighbours_A": {"Rh": [2.36, 2.51, 2.52, 2.56, 2.58, 2.58, 2.66, 2.81, 2.94, 2.94]}, "next_atom_beyond_those_A": 3.35, "Voronoi_volume_A3": 13.9, "from_the_nearest_Rh_site_A": 1.61, "Bader_charge_e": 1.46}, "host_atoms_well_off_their_sites": 2, "over_the_lowest_form_eV": {"r²SCAN": 0.78}}], "lowest_form_over_the_lowest_state_of_Nb_here_eV": {"r²SCAN": 0.99, "PBEsol": 0.95, "RPBE": 0.92}, "main_hops": [{"hop": 1, "between_forms": ["one that isn't listed", "D"], "atoms_that_move_A": [["Rh", 1.66], ["Rh", 1.65], ["Rh", 1.46], ["Nb", 1.4], ["Rh", 1.2], ["Rh", 1.2], ["Rh", 1.14]], "Nb_at_the_top": {"height_A": 1.6, "neighbours_A": {"Rh": [2.47, 2.5, 2.51, 2.54, 2.57, 2.58, 2.77, 2.78, 2.84]}, "next_atom_beyond_those_A": 3.13, "Voronoi_volume_A3": 14.2, "Bader_charge_e": 1.49}, "top_over_the_lowest_form_eV": {"r²SCAN": 0.61}}, {"hop": 2, "between_forms": ["B", "D"], "atoms_that_move_A": [["Rh", 2.45], ["Rh", 2.09], ["Nb", 1.87], ["Rh", 1.52], ["Rh", 1.14], ["Rh", 1.03]], "Nb_at_the_top": {"height_A": 1.19, "neighbours_A": {"Rh": [2.4, 2.44, 2.44, 2.48, 2.69, 2.69, 2.8, 2.84, 2.92, 2.93]}, "next_atom_beyond_those_A": 3.54, "Voronoi_volume_A3": 14.2, "Bader_charge_e": 1.46}, "top_over_its_two_ends_eV": {"r²SCAN": [0.36, 0.26]}, "top_over_the_lowest_form_eV": {"r²SCAN": 0.65}}, {"hop": 3, "between_forms": ["one that isn't listed", "D"], "atoms_that_move_A": [["Rh", 1.85], ["Nb", 1.6], ["Rh", 1.55], ["Rh", 1.51], ["Rh", 1.26], ["Rh", 1.21], ["Rh", 1.17]], "Nb_at_the_top": {"height_A": 0.93, "neighbours_A": {"Rh": [2.62, 2.68, 2.69, 2.72, 2.73, 2.73, 2.76, 2.8, 2.81, 2.83, 2.83]}, "next_atom_beyond_those_A": 3.32, "Voronoi_volume_A3": 15.3, "Bader_charge_e": 1.49}, "top_over_the_lowest_form_eV": {"r²SCAN": 0.77}}, {"hop": 4, "between_forms": ["E", "D"], "atoms_that_move_A": [["Rh", 1.43], ["Nb", 1.26], ["Rh", 1.23], ["Rh", 0.89]], "Nb_at_the_top": {"height_A": 0.22, "neighbours_A": {"Rh": [2.36, 2.51, 2.52, 2.56, 2.58, 2.58, 2.66, 2.81, 2.94, 2.94]}, "next_atom_beyond_those_A": 3.35, "Voronoi_volume_A3": 13.9, "Bader_charge_e": 1.46}, "top": "Its higher end, as no barrier was found between the two.", "top_over_its_two_ends_eV": {"r²SCAN": [0.0, 0.39]}, "top_over_the_lowest_form_eV": {"r²SCAN": 0.78}}, {"hop": 5, "between_forms": ["E", "C"], "atoms_that_move_A": [["Rh", 1.12], ["Rh", 1.03], ["Nb", 0.81]], "Nb_at_the_top": {"height_A": 0.22, "neighbours_A": {"Rh": [2.36, 2.51, 2.52, 2.56, 2.58, 2.58, 2.66, 2.81, 2.94, 2.94]}, "next_atom_beyond_those_A": 3.35, "Voronoi_volume_A3": 13.9, "Bader_charge_e": 1.46}, "top": "Its higher end, as no barrier was found between the two.", "top_over_its_two_ends_eV": {"r²SCAN": [0.0, 0.48]}, "top_over_the_lowest_form_eV": {"r²SCAN": 0.78}}], "lowest_route_along_[001]": {"hops_in_a_repeat": 4, "repeat_A": {"[001]": 3.8, "[1-30]": 0.0}, "highest_hop": 2, "migration_barrier_eV": {"r²SCAN": 0.65, "PBEsol": 0.73, "RPBE": 0.57}}, "lowest_route_along_[1-30]": {"hops_in_a_repeat": 10, "repeat_A": {"[001]": 0.0, "[1-30]": 6.01}, "highest_hop": 5, "migration_barrier_eV": {"r²SCAN": 0.78, "PBEsol": 0.9, "RPBE": 0.69}}}], "result": {"in the perfect crystal": {"carried_in_r²SCAN_by": "Nb in place of Rh, with one Rh vacancy", "activation_energy_eV": {"r²SCAN": 3.68, "PBEsol": 4.03, "RPBE": 3.43}}, "along [001]": {"carried_in_r²SCAN_by": "Nb as an interstitial, or on a site beside an interstitial Rh atom", "activation_energy_eV": {"r²SCAN": 1.64, "PBEsol": 1.69, "RPBE": 1.49}}, "along [1-30]": {"carried_in_r²SCAN_by": "Nb as an interstitial, or on a site beside an interstitial Rh atom", "activation_energy_eV": {"r²SCAN": 1.76, "PBEsol": 1.86, "RPBE": 1.61}}, "segregation_energy_eV_negative_if_bound": {"r²SCAN": -0.22, "PBEsol": -0.22, "RPBE": -0.2}, "easiest_top_over_the_lowest_state_in_the_perfect_crystal_eV": {"r²SCAN": 1.42, "PBEsol": 1.46, "RPBE": 1.29}, "easiest_direction_less_the_perfect_crystal_eV": {"r²SCAN": -2.04, "PBEsol": -2.34, "RPBE": -1.94}, "agreement": "The methods agree on the sign. In r²SCAN, PBEsol and RPBE the activation energy is lower along the boundary. They span 0.40 eV, or 17% of the largest.", "with_the_segregation_energy_counted": {"about": "That difference plus the segregation energy is the change in the activation energy of the flux of Nb, while it's dilute and in equilibrium with the perfect crystal. A strongly bound one soon fills its sites, and then gains less.", "easiest_direction_less_the_perfect_crystal_eV": {"r²SCAN": -2.26, "PBEsol": -2.56, "RPBE": -2.14}, "agreement": "The methods agree on the sign. In r²SCAN, PBEsol and RPBE that flux has a lower activation energy along the boundary. They span 0.42 eV, or 16% of the largest."}, "log10_rates": {"about": "The common logarithm of (kT/h) exp(−E/kT), per second, with that activation energy as E. The prefactor is assumed, and entropies and correlation are left out, so it may be off by a few powers of ten.", "at_100_C": {"easiest direction": {"r²SCAN": -9.3, "PBEsol": -9.9, "RPBE": -7.2, "spread": 2.7}, "perfect crystal": {"r²SCAN": -36.8, "PBEsol": -41.5, "RPBE": -33.4, "spread": 8.1}}, "at_400_C": {"easiest direction": {"r²SCAN": 0.9, "PBEsol": 0.5, "RPBE": 2.0, "spread": 1.5}, "perfect crystal": {"r²SCAN": -14.4, "PBEsol": -17.0, "RPBE": -12.5, "spread": 4.5}}}}, "structures": {"of": "Nb as an interstitial, or on a site beside an interstitial Rh atom, at the boundary, relaxed in r²SCAN", "cell_A": [[7.6012, 6.0093, 0.0], [-7.6012, 6.0093, 0.0], [0.0, 0.0, 23.541]], "boundary_at_z_A": 11.77, "symbols": "Rh Rh Rh Rh Rh Rh Rh Rh Rh Rh Rh Rh Rh Rh Rh Rh Rh Rh Rh Rh Rh Rh Rh Rh Rh Rh Rh Rh Rh Rh Rh Rh Rh Rh Rh Rh Rh Rh Rh Rh Rh Rh Rh Rh Rh Rh Rh Rh Rh Rh Rh Rh Rh Rh Rh Rh Rh Rh Rh Rh Rh Rh Rh Rh Rh Rh Rh Rh Rh Rh Rh Rh Rh Rh Rh Rh Rh Rh Rh Rh Rh Rh Rh Rh Rh Rh Rh Rh Rh Rh Rh Rh Rh Rh Rh Rh Rh Rh Rh Rh Rh Rh Rh Rh Rh Rh Rh Rh Rh Rh Rh Rh Rh Rh Rh Rh Rh Rh Rh Rh Rh Rh Rh Rh Rh Rh Rh Rh Rh Rh Rh Rh Rh Rh Rh Rh Rh Rh Rh Rh Rh Rh Rh Rh Rh Rh Rh Rh Rh Rh Rh Rh Nb", "lowest_form_A": [[-1.9, 8.8, 0.58], [-3.8, 6.89, 0.99], [-1.9, 11.11, 1.77], [-1.9, 8.11, 21.77], [-3.8, 9.9, 22.55], [-1.9, 11.8, 22.96], [1.9, 2.79, 0.58], [0.0, 0.88, 0.99], [1.9, 5.11, 1.77], [1.9, 2.1, 21.77], [0.0, 3.89, 22.55], [1.9, 5.79, 22.96], [1.9, 8.8, 0.58], [0.0, 6.89, 0.99], [1.9, 11.11, 1.77], [1.9, 8.11, 21.77], [0.0, 9.9, 22.55], [1.9, 11.8, 22.96], [5.7, 8.8, 0.58], [3.8, 6.89, 0.99], [5.7, 11.11, 1.77], [5.7, 8.11, 21.77], [3.8, 9.9, 22.55], [5.7, 11.8, 22.96], [-3.8, 9.31, 2.24], [-1.9, 7.51, 2.84], [-3.8, 11.7, 3.47], [-1.9, 9.89, 4.09], [-3.8, 8.11, 4.64], [-1.9, 6.31, 5.22], [-3.82, 10.51, 5.87], [-1.91, 8.69, 6.47], [-3.79, 6.9, 7.01], [-1.95, 11.13, 7.6], [-3.8, 9.28, 8.24], [-1.86, 7.47, 8.91], [-3.81, 11.72, 9.49], [-1.96, 9.84, 9.95], [-3.81, 8.07, 10.75], [-2.05, 6.06, 11.19], [-1.93, 9.26, 12.36], [-3.79, 11.09, 12.84], [-1.92, 6.92, 13.54], [-3.81, 8.7, 14.06], [-1.91, 10.52, 14.68], [-3.81, 6.31, 15.29], [-1.92, 8.11, 15.92], [-3.81, 9.91, 16.48], [-1.9, 11.71, 17.07], [-3.81, 7.51, 17.68], [-1.9, 9.32, 18.3], [-3.8, 11.11, 18.87], [-1.9, 6.89, 19.45], [-3.8, 8.7, 20.07], [-1.9, 10.51, 20.7], [-3.8, 6.31, 21.29], [0.0, 3.3, 2.24], [1.9, 1.5, 2.84], [0.0, 5.7, 3.47], [1.9, 3.89, 4.09], [-0.01, 2.1, 4.64], [1.9, 0.3, 5.24], [0.02, 4.5, 5.86], [1.9, 2.68, 6.46], [-0.02, 0.9, 7.01], [1.9, 5.14, 7.68], [-0.0, 3.27, 8.24], [1.9, 1.44, 8.85], [0.01, 5.71, 9.49], [1.9, 3.8, 9.92], [0.01, 2.06, 10.75], [1.9, -0.01, 11.12], [1.9, 3.2, 12.34], [-0.02, 5.08, 12.84], [1.9, 0.9, 13.5], [-0.0, 2.69, 14.06], [1.9, 4.48, 14.65], [0.0, 0.3, 15.29], [1.9, 2.1, 15.88], [0.0, 3.9, 16.48], [1.9, 5.7, 17.05], [0.0, 1.5, 17.69], [1.9, 3.3, 18.29], [-0.0, 5.1, 18.87], [1.9, 0.89, 19.46], [0.0, 2.69, 20.08], [1.9, 4.51, 20.7], [-0.0, 0.3, 21.29], [0.0, 9.31, 2.26], [1.9, 7.51, 2.84], [-0.01, 11.71, 3.46], [1.9, 9.91, 4.08], [0.01, 8.1, 4.67], [1.9, 6.31, 5.26], [-0.01, 10.51, 5.84], [1.9, 8.68, 6.5], [0.03, 6.91, 7.11], [1.9, 11.08, 7.62], [-0.02, 9.3, 8.18], [0.55, 9.7, 10.58], [-0.03, 11.79, 9.33], [3.24, 9.7, 10.58], [-0.03, 7.5, 11.72], [1.9, 5.9, 11.24], [1.9, 9.24, 12.57], [0.01, 11.14, 12.86], [1.9, 6.88, 13.58], [-0.05, 8.73, 14.13], [1.9, 10.53, 14.74], [-0.01, 6.31, 15.29], [1.9, 8.12, 15.92], [-0.01, 9.92, 16.52], [1.9, 11.71, 17.1], [-0.01, 7.5, 17.68], [1.9, 9.32, 18.31], [0.0, 11.12, 18.89], [1.9, 6.89, 19.44], [-0.0, 8.7, 20.07], [1.9, 10.52, 20.7], [0.0, 6.3, 21.28], [3.8, 9.31, 2.26], [5.7, 7.51, 2.84], [3.81, 11.71, 3.46], [5.7, 9.89, 4.09], [3.79, 8.1, 4.68], [5.7, 6.31, 5.22], [3.8, 10.51, 5.84], [5.71, 8.69, 6.47], [3.76, 6.91, 7.11], [5.75, 11.13, 7.6], [3.81, 9.3, 8.18], [5.65, 7.47, 8.91], [3.82, 11.79, 9.33], [5.75, 9.84, 9.95], [3.82, 7.5, 11.72], [5.84, 6.06, 11.19], [5.72, 9.26, 12.35], [3.78, 11.14, 12.86], [5.72, 6.92, 13.54], [3.84, 8.73, 14.13], [5.7, 10.51, 14.68], [3.8, 6.31, 15.28], [5.72, 8.11, 15.92], [3.8, 9.92, 16.52], [5.69, 11.7, 17.07], [3.8, 7.5, 17.68], [5.7, 9.32, 18.3], [3.8, 11.12, 18.89], [5.7, 6.89, 19.45], [3.8, 8.7, 20.07], [5.7, 10.52, 20.7], [3.8, 6.3, 21.28], [1.9, 7.67, 9.17]], "top_of_the_easiest_route_A": [[-1.9, 8.8, 0.58], [-3.8, 6.89, 0.99], [-1.9, 11.11, 1.77], [-1.9, 8.11, 21.77], [-3.8, 9.9, 22.55], [-1.9, 11.8, 22.96], [1.9, 2.79, 0.58], [0.0, 0.88, 0.99], [1.9, 5.11, 1.77], [1.9, 2.1, 21.77], [0.0, 3.89, 22.55], [1.9, 5.79, 22.96], [1.9, 8.8, 0.58], [0.0, 6.89, 0.99], [1.9, 11.11, 1.77], [1.9, 8.11, 21.77], [0.0, 9.9, 22.55], [1.9, 11.8, 22.96], [5.7, 8.8, 0.58], [3.8, 6.89, 0.99], [5.7, 11.11, 1.77], [5.7, 8.11, 21.77], [3.8, 9.9, 22.55], [5.7, 11.8, 22.96], [-3.8, 9.32, 2.24], [-1.9, 7.52, 2.84], [-3.81, 11.72, 3.47], [-1.91, 9.92, 4.09], [-3.8, 8.14, 4.66], [-1.9, 6.34, 5.25], [-3.82, 10.55, 5.87], [-1.92, 8.74, 6.48], [-3.81, 6.96, 7.03], [-1.91, 11.16, 7.62], [-3.84, 9.35, 8.22], [-1.84, 7.6, 8.94], [-3.83, 11.86, 9.37], [-2.22, 10.03, 10.06], [-3.81, 8.14, 10.72], [-2.11, 6.15, 11.21], [-1.97, 9.18, 12.42], [-3.78, 11.04, 12.83], [-1.99, 6.84, 13.6], [-3.83, 8.64, 14.15], [-1.89, 10.45, 14.7], [-3.82, 6.24, 15.32], [-1.9, 8.07, 15.94], [-3.81, 9.87, 16.5], [-1.89, 11.66, 17.09], [-3.81, 7.47, 17.68], [-1.91, 9.29, 18.31], [-3.81, 11.08, 18.88], [-1.91, 6.87, 19.45], [-3.8, 8.68, 20.07], [-1.9, 10.5, 20.71], [-3.8, 6.3, 21.29], [0.0, 3.31, 2.26], [1.9, 1.51, 2.84], [-0.0, 5.71, 3.48], [1.9, 3.91, 4.09], [-0.0, 2.12, 4.65], [1.91, 0.34, 5.24], [-0.0, 4.54, 5.87], [1.87, 2.73, 6.47], [-0.0, 0.93, 7.06], [1.86, 5.18, 7.66], [-0.0, 3.35, 8.28], [1.86, 1.52, 8.88], [-0.0, 5.78, 9.58], [1.9, 3.92, 10.0], [-0.0, 4.71, 12.44], [1.93, 0.28, 11.2], [1.98, 3.06, 12.36], [-0.01, 7.27, 12.03], [1.89, 0.79, 13.6], [-0.0, 2.6, 14.04], [1.86, 4.43, 14.6], [-0.0, 0.24, 15.31], [1.88, 2.06, 15.91], [-0.0, 3.86, 16.46], [1.89, 5.65, 17.05], [-0.0, 1.47, 17.7], [1.9, 3.28, 18.3], [-0.0, 5.07, 18.87], [1.9, 0.86, 19.46], [-0.0, 2.67, 20.07], [1.9, 4.49, 20.7], [-0.0, 0.29, 21.3], [0.0, 9.32, 2.26], [1.9, 7.52, 2.84], [-0.0, 11.74, 3.46], [1.91, 9.93, 4.09], [0.0, 8.13, 4.67], [1.9, 6.34, 5.25], [-0.0, 10.59, 5.81], [1.91, 8.74, 6.48], [-0.0, 6.95, 7.08], [1.9, 11.16, 7.63], [-0.0, 9.35, 8.11], [1.83, 7.61, 8.94], [-0.0, 11.76, 9.5], [2.22, 10.03, 10.06], [-0.0, 2.16, 10.76], [2.1, 6.15, 11.21], [1.96, 9.17, 12.42], [-0.0, 11.05, 12.72], [1.98, 6.84, 13.6], [-0.0, 8.7, 14.16], [1.88, 10.45, 14.7], [-0.0, 6.26, 15.26], [1.9, 8.07, 15.94], [-0.0, 9.87, 16.53], [1.88, 11.66, 17.09], [-0.0, 7.46, 17.69], [1.91, 9.29, 18.31], [-0.0, 11.09, 18.91], [1.9, 6.87, 19.44], [-0.0, 8.68, 20.07], [1.9, 10.5, 20.7], [0.0, 6.29, 21.28], [3.8, 9.32, 2.25], [5.7, 7.52, 2.84], [3.8, 11.72, 3.47], [5.7, 9.92, 4.09], [3.8, 8.14, 4.66], [5.69, 6.35, 5.24], [3.82, 10.55, 5.87], [5.72, 8.74, 6.47], [3.8, 6.96, 7.03], [5.73, 11.18, 7.66], [3.84, 9.35, 8.22], [5.73, 7.53, 8.88], [3.82, 11.86, 9.37], [5.69, 9.93, 10.0], [3.81, 8.13, 10.72], [5.67, 6.28, 11.2], [5.61, 9.07, 12.36], [3.76, 11.04, 12.83], [5.7, 6.8, 13.6], [3.82, 8.63, 14.15], [5.73, 10.44, 14.6], [3.81, 6.24, 15.32], [5.72, 8.06, 15.91], [3.81, 9.87, 16.5], [5.7, 11.66, 17.05], [3.81, 7.47, 17.68], [5.7, 9.28, 18.3], [3.8, 11.08, 18.88], [5.69, 6.87, 19.46], [3.8, 8.68, 20.07], [5.7, 10.5, 20.7], [3.8, 6.3, 21.29], [0.0, 9.18, 10.58]]}, "notes_on_the_results": {"doubts": ["For Nb as an interstitial, or on a site beside an interstitial Rh atom, at the boundary: its highest hop along [001] moves 6 atoms at once, by 10.1 Å in all, in a cell only 9.7 Å wide, so its barrier may depend on that width."]}, "run_times": ["search for forms and paths on the learned potential PET-MAD, 32 runs (107 to 153 atoms): 2 to 3,971 s each on 8 vCPUs (AMD EPYC, Intel Xeon).", "search for forms and paths on the learned potential PET-MAD, 3 runs (151 to 153 atoms): 2 to 4,717 s each on 16 vCPUs (AMD EPYC, Intel Xeon).", "force constants on the learned potential PET-MAD, from which DFT's optimiser starts, 28 runs (151 to 153 atoms): 39 to 248 s each on 8 vCPUs (AMD EPYC, Intel Xeon).", "r²SCAN relaxations of forms, paths and saddles in the DFT code, 35 runs (151 to 153 atoms): 13 to 279 s each on one H100.", "r²SCAN single point, with a search for lower electronic states, in the DFT code, 34 runs (107 to 153 atoms): 33 to 60 s each on one H100.", "PBEsol stresses of the perfect crystal, for its lattice, in the DFT code (1 atoms): 6 s on 16 vCPUs (AMD EPYC).", "PBEsol single point, with a search for lower electronic states, in the DFT code, 10 runs (151 to 153 atoms): 24 to 29 s each on one H100.", "RPBE stresses of the perfect crystal, for its lattice, in the DFT code (1 atoms): 5 s on 16 vCPUs (AMD EPYC).", "RPBE single point, with a search for lower electronic states, in the DFT code, 10 runs (151 to 153 atoms): 26 to 36 s each on one H100.", "r²SCAN single point, with a search for lower electronic states, in the DFT code, 2 runs (108 to 152 atoms): 39 to 40 s each on one H200.", "PBEsol single point, with a search for lower electronic states, in the DFT code (152 atoms): 24 s on one H200.", "RPBE single point, with a search for lower electronic states, in the DFT code (152 atoms): 23 s on one H200.", "r²SCAN relaxations of forms, paths and saddles in the DFT code, 7 runs (107 to 108 atoms): 217 to 534 s each on 8 vCPUs (AMD EPYC, AMD EPYC 9755).", "PBEsol single point, with a search for lower electronic states, in the DFT code, 4 runs (107 to 108 atoms): 139 to 345 s each on 8 vCPUs (AMD EPYC, AMD EPYC 9755).", "RPBE single point, with a search for lower electronic states, in the DFT code, 4 runs (107 to 108 atoms): 259 to 439 s each on 8 vCPUs (AMD EPYC, AMD EPYC 9755)."]}